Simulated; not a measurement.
{"material": "P4₁2₁2 Ti₅Si₄(100) on F-43m AlSb(110)", "family": "metals on semiconductors and insulators", "design": {"substrate": "AlSb", "film": "Ti5Si4", "fit": 1}, "method": "One abrupt interface between two stoichiometric slabs in vacuum, at 0 K, with the film strained to the substrate. Indices are on the axes of each space group's standard setting. Each crystal was relaxed beforehand in r²SCAN+rVV10 in VASP. The learned potential PET-MAD ranked its faces and endings, and with D3 chose the arrangement, and but for magnetic metals and some other magnets set the film's thinning and inner displacements and each slab's far face, which DFT holds as they are. r²SCAN+rVV10 in our DFT code (PAW, 480 eV, dipole correction) relaxed up to 6 Å on each side of the interface, and the same atoms of each slab alone, for up to three pairs of endings. The values are those of the pair with the highest work of separation less the cost of its two cuts, which is the potential's less what the bare slabs gain in DFT. Band edges are those of the unstrained bulk crystals in HSE06, plus any spin–orbit shift from r²SCAN in VASP, lined up by the atoms' potentials in each slab's middle, and followed to the interface along any field there.", "check_against_measurements": {"summary": "The barriers were compared with published measurements on 249 pairs, whatever face was measured and with a pair's two barriers related by its measured gap, and were 0.45 eV off for electrons and 0.53 for holes (root mean square), with the largest misses on wide gaps. Their differences between two substrates under one metal beat predicting none, though for electrons only narrowly without the gaps of over 5 eV, but those between two metals on one substrate didn't: they were 0.44 eV off against 0.38, though 70% of those measured at 0.2 eV or more had the right sign. The works were compared with those of 62 pairs, mostly from liquid drops on ceramics or glass and then raised by 28% (the median by which the solid metals' calculated surface energies exceed their liquids' measured surface tensions), and were 0.76 J/m² too high on average, most of all on nitrides, SiC and diamond, and their differences were worse than predicting none (1.04 against 0.54 J/m²). The dipole is unchecked. Where two metals' barriers were calculated to differ by 0.65 eV or more, the measured difference was typically a third of that, so a ranking of metals is the calculation's, and may not hold in real contacts. The 25 electron barriers that were calculated at 0.6 eV or less, with 1.5 eV or more for holes, were 0.5 eV too low on average. About a fifth of the library was added after this comparison: most of its magnets, ordered alloys and semimetals, every crystal of over 24 atoms, and those with Pr, Nd or a noble gas. Eleven electron barriers with those metals, seven of them Cr's, were then 0.77 eV off, or 0.43 without Cr on BN, which was 2.2 eV too low. Three more were stopped unfinished.", "properties": {"electron barrier": {"bar": "missed, with an error in a change of substrate of 0.63 eV, against a bar of 0.40 and 1.31 for predicting no change", "least_change_taken_as_resolved": "0.65 eV"}, "hole barrier": {"bar": "missed, with an error in a change of substrate of 0.80 eV, against a bar of 0.40 and 1.71 for predicting no change", "least_change_taken_as_resolved": "0.8 eV"}}, "failed": {"a barrier's change between two metals on one substrate": "an error of 0.44 eV, against a bar of 0.40 and 0.38 for predicting no change", "work of separation": "an error in a change of 1.04 J/m², against a bar of 0.45 and 0.54 for predicting no change"}}, "known_limit": "Against measurements of liquid metals on crystals with a gap, this method's works of separation did worse than predicting no change. They are those of ideal, clean faces, and can be many times the measured ones, above all on diamond, SiC and nitrides. Our DFT code often warns that a k-mesh, which is shifted off Γ, lacks the crystal's symmetry. For 107 bulk crystals with that warning, the HSE06 gaps were within 0.1 eV of VASP's. Its effect on the slabs is untested.", "warnings": ["Only those faces of Ti₅Si₄ that have small cells were tried, so it may have one of lower energy.", "Nothing tests how far the two crystals would react in time, or whether this interface could be grown. Other faces, endings or oxygen contents can give very different values."], "caution": "Some of these results are doubtful; see the notes after them.", "substrate": {"formula": "AlSb", "space_group": "F-43m", "lattice_lengths_A": [6.165, 6.165, 6.165], "face": "(110)", "cells_in_the_ending": 1, "outer_planes_before_relaxing": "AlSb, AlSb at 2.2 Å", "on_the_relaxed_bare_face": "each element's outermost atom lies at a depth of 0.0 Å for Sb and 0.8 Å for Al", "hse06_gap_eV": 1.55, "r2scan_rvv10_gap_without_spin_orbit_coupling_eV": 1.45, "spin_orbit_coupling_included": true, "bare_ionisation_energy_eV": 5.07, "bare_electron_affinity_eV": 3.52}, "film": {"formula": "Ti5Si4", "space_group": "P4_12_12", "lattice_lengths_A": [6.679, 6.679, 12.144], "face": "(100)", "cells_in_the_ending": 1, "outer_planes_before_relaxing": "Ti₂Si, Ti₂Si at 0.4 Å, Ti₃Si at 1.3 Å, Si₂ at 1.7 Å", "on_the_relaxed_bare_face": "each element's outermost atom lies at a depth of 0.0 Å for Si and 0.3 Å for Ti", "note": "The lattice lengths are the unstrained crystal's, and the bare levels the strained film's.", "bare_work_function_eV": 3.86}, "fit": "2 cells of Ti₅Si₄(100) on 6 of AlSb(110), with [001] along [001], in 161.3 Å² and 276 atoms; the film is strained by +1.5% and −2.1% in the plane and +0.4% along its normal", "values": {"electron_barrier_eV": 1.19, "hole_barrier_eV": 0.36, "work_of_separation_J_per_m2": 1.9, "shortest_distance_across_A": 2.5, "interface_dipole_eV": -0.85}, "standard_errors": {}, "definitions": {"electron_barrier_eV": "The substrate's conduction edge less the Fermi level.", "hole_barrier_eV": "The Fermi level less the substrate's valence edge.", "work_of_separation_J_per_m2": "The energy to part the interface into two relaxed slabs, with the film still strained.", "shortest_distance_across_A": "The shortest distance between an atom of the substrate and one of the film.", "interface_dipole_eV": "How far joining raises the film's levels against the substrate's, from where a common vacuum level puts them."}, "search": ["the learned potential PET-MAD, with D3's dispersion, relaxed 48 placings of 3 pairs of endings, and has a work of separation of 2.00 J/m² for this one", "AlSb ends, before relaxing and in one cell of its face, in AlSb, AlSb at 2.2 Å", "Ti₅Si₄ ends, before relaxing and in one cell of its face, in Ti₂Si, Ti₂Si at 0.4 Å, Ti₃Si at 1.3 Å, Si₂ at 1.7 Å", "Ti₅Si₄ is chiral, and the search may have laid it in either hand"], "other_endings": ["in the same DFT with Ti₅Si₄ ending in Si, Ti₂ at 0.3 Å, Ti₃Si at 1.3 Å, Si₂ at 1.7 Å (the cut goes through a plane of Ti₄Si, and leaves it partly filled, with Ti₂), which ranks 0.22 J/m² behind: electron barrier 0.95 eV, hole barrier 0.60 eV, dipole −0.19 eV and work of separation 1.52 J/m², with a bare work function of 4.28 eV for Ti₅Si₄ and Si–Al nearest across (its joined cell's furthest atom, of Sb, moved 2.09 Å; less sure, for a rearranged joined cell)", "in the same DFT with Ti₅Si₄ ending in Ti₃Si, Si₂ at 0.4 Å, TiSi₂ at 1.1 Å, Ti₂Si at 1.4 Å, which ranks 0.25 J/m² behind: electron barrier 0.97 eV, hole barrier 0.58 eV, dipole −0.70 eV and work of separation 1.64 J/m², with a bare work function of 3.79 eV for Ti₅Si₄ and Si–Al nearest across (its joined cell's furthest atom, of Al, moved 1.61 Å; less sure, for a rearranged joined cell)"], "bonding": "shortest distance across 2.50 Å (Si–Al, the film's atom first); contacts within 1.17 times their covalent radii and 0.7 Å of both atoms' shortest: Si–Al 3.7 per nm² at 2.50–2.63 Å, Ti–Sb 9.9 per nm² at 2.59–3.33 Å, Ti–Al 9.9 per nm² at 2.72–3.21 Å", "structure": {"cell_A": [[0.0, 12.33, 0.0], [-13.078, 0.0, 0.0], [0.0, 0.0, 50.4]], "symbols": "Al Sb Al Sb Al Sb Al Sb Al Sb Al Sb Al Sb Al Sb Al Sb Al Sb Al Sb Al Sb Al Sb Al Sb Al Sb Al Sb Al Sb Al Sb Al Sb Al Sb Al Sb Al Sb Al Sb Al Sb Al Sb Al Sb Al Sb Al Sb Al Sb Al Sb Al Sb Al Sb Al Sb Al Sb Al Sb Al Sb Al Sb Al Sb Al Sb Al Sb Al Sb Al Sb Al Sb Al Sb Al Sb Al Sb Al Sb Al Sb Al Sb Al Sb Al Sb Al Sb Al Sb Al Sb Al Sb Al Sb Al Sb Al Sb Al Sb Al Sb Al Sb Al Sb Al Sb Al Sb Al Sb Al Sb Si Ti Ti Ti Si Si Si Si Ti Ti Ti Si Si Ti Ti Ti Ti Si Si Ti Ti Ti Si Si Si Si Ti Ti Ti Si Si Ti Ti Ti Ti Si Si Ti Ti Ti Si Si Si Si Ti Ti Ti Si Si Ti Ti Ti Ti Si Si Ti Ti Ti Si Si Si Si Ti Ti Ti Si Si Ti Ti Ti Ti Si Si Ti Ti Ti Si Si Si Si Ti Ti Ti Si Si Ti Ti Ti Ti Si Si Ti Ti Ti Si Si Si Si Ti Ti Ti Si Si Ti Ti Ti Ti Si Si Ti Ti Ti Si Si Si Si Ti Ti Ti Si Si Ti Ti Ti Ti Si Si Ti Ti Ti Si Si Si Si Ti Ti Ti Si Si Ti Ti Ti Ti Si", "substrate_atoms": 132, "positions_from_the_learned_potential_A": [[-8.73, 0.49, 8.07], [-6.54, 1.73, 7.26], [-6.54, 3.06, 9.58], [-8.72, 4.61, 9.72], [-8.72, 0.02, 11.88], [-6.54, 1.57, 11.84], [-6.54, 3.08, 14.04], [-8.72, 4.62, 14.04], [-8.72, 0.0, 16.22], [-6.54, 1.54, 16.22], [-6.54, 3.08, 18.4], [-8.72, 4.62, 18.4], [-8.72, 0.0, 20.58], [-6.54, 1.54, 20.58], [-6.54, 3.08, 22.76], [-8.72, 4.62, 22.76], [-8.82, 12.29, 25.0], [-6.61, 1.44, 24.79], [-6.62, 3.09, 26.82], [-8.68, 4.71, 27.13], [-9.13, 10.19, 29.78], [-6.71, 1.24, 28.77], [-8.73, 6.65, 8.07], [-6.54, 7.9, 7.26], [-6.54, 9.22, 9.58], [-8.72, 10.77, 9.72], [-8.72, 6.19, 11.88], [-6.54, 7.74, 11.84], [-6.54, 9.25, 14.04], [-8.72, 10.79, 14.04], [-8.72, 6.17, 16.22], [-6.54, 7.71, 16.22], [-6.54, 9.25, 18.4], [-8.72, 10.79, 18.4], [-8.72, 6.17, 20.58], [-6.54, 7.71, 20.58], [-6.54, 9.25, 22.76], [-8.72, 10.79, 22.76], [-8.86, 6.16, 24.92], [-6.61, 7.56, 24.77], [-6.51, 9.15, 26.83], [-8.68, 10.62, 27.13], [-8.32, 6.26, 29.44], [-6.05, 7.6, 29.0], [-4.37, 0.49, 8.07], [-2.18, 1.73, 7.26], [-2.18, 3.06, 9.58], [-4.36, 4.61, 9.72], [-4.36, 0.02, 11.88], [-2.18, 1.57, 11.84], [-2.18, 3.08, 14.04], [-4.36, 4.62, 14.04], [-4.36, 0.0, 16.22], [-2.18, 1.54, 16.22], [-2.18, 3.08, 18.4], [-4.36, 4.62, 18.4], [-4.36, 0.0, 20.58], [-2.18, 1.54, 20.58], [-2.18, 3.08, 22.76], [-4.36, 4.62, 22.76], [-4.36, 0.08, 24.84], [-2.11, 1.49, 24.93], [-2.35, 3.06, 27.07], [-4.47, 4.63, 27.0], [-4.96, 11.55, 29.11], [-3.67, 1.57, 29.03], [-4.37, 6.65, 8.07], [-2.18, 7.9, 7.26], [-2.18, 9.22, 9.58], [-4.36, 10.77, 9.72], [-4.36, 6.19, 11.88], [-2.18, 7.74, 11.84], [-2.18, 9.25, 14.04], [-4.36, 10.79, 14.04], [-4.36, 6.17, 16.22], [-2.18, 7.71, 16.22], [-2.18, 9.25, 18.4], [-4.36, 10.79, 18.4], [-4.36, 6.17, 20.58], [-2.18, 7.71, 20.58], [-2.18, 9.25, 22.76], [-4.36, 10.79, 22.76], [-4.34, 6.22, 24.89], [-2.11, 7.68, 24.86], [-1.94, 9.52, 26.75], [-4.33, 10.64, 26.77], [-4.73, 5.23, 29.61], [-2.2, 8.23, 28.94], [-0.01, 0.49, 8.07], [-10.9, 1.73, 7.26], [-10.9, 3.06, 9.58], [-13.08, 4.61, 9.72], [-0.0, 0.02, 11.88], [-10.9, 1.57, 11.84], [-10.9, 3.08, 14.04], [-13.08, 4.62, 14.04], [0.0, 0.0, 16.22], [-10.9, 1.54, 16.22], [-10.9, 3.08, 18.4], [0.0, 4.62, 18.4], [-13.08, 0.0, 20.58], [-10.9, 1.54, 20.58], [-10.9, 3.08, 22.76], [-13.08, 4.62, 22.76], [-12.94, 12.31, 25.02], [-10.89, 1.66, 25.03], [-10.95, 3.24, 27.31], [-0.2, 4.67, 27.16], [-12.72, 12.21, 29.89], [-10.34, 1.17, 29.0], [-0.01, 6.65, 8.07], [-10.9, 7.9, 7.26], [-10.9, 9.22, 9.58], [-13.08, 10.77, 9.72], [-0.0, 6.19, 11.88], [-10.9, 7.74, 11.84], [-10.9, 9.25, 14.04], [-13.08, 10.79, 14.04], [0.0, 6.17, 16.22], [-10.9, 7.71, 16.22], [-10.9, 9.25, 18.4], [0.0, 10.79, 18.4], [-13.08, 6.17, 20.58], [-10.9, 7.71, 20.58], [-10.9, 9.25, 22.76], [-13.08, 10.79, 22.76], [-13.03, 6.14, 24.94], [-10.95, 7.8, 25.11], [-10.83, 8.95, 27.69], [-12.82, 10.9, 27.33], [-0.33, 6.44, 29.36], [-10.97, 5.22, 29.71], [-3.99, 5.46, 43.14], [-2.98, 11.11, 43.14], [-5.93, 12.3, 42.7], [-8.21, 6.45, 42.94], [-5.61, 7.11, 42.83], [-3.48, 1.2, 42.68], [-7.22, 2.38, 42.19], [-9.21, 8.71, 42.22], [-5.02, 9.58, 41.99], [-9.37, 3.78, 41.65], [-6.1, 4.74, 41.91], [-7.53, 10.5, 41.78], [-4.06, 11.8, 41.03], [-7.08, 7.99, 40.94], [-3.8, 6.83, 40.74], [-8.31, 0.63, 40.64], [-5.13, 1.82, 40.82], [-7.99, 5.64, 40.52], [-4.77, 4.28, 39.88], [-6.07, 11.0, 39.81], [-2.84, 9.88, 39.74], [-7.22, 3.33, 39.64], [-3.15, 2.55, 39.42], [-5.19, 8.57, 39.44], [-8.4, 7.36, 38.87], [-6.36, 1.03, 38.79], [-3.93, 0.24, 38.57], [-6.1, 6.01, 38.5], [-9.33, 4.93, 38.48], [-8.0, 11.63, 38.38], [-4.77, 10.27, 37.77], [-8.39, 1.76, 37.5], [-5.06, 2.93, 37.49], [-7.12, 9.1, 37.45], [-3.78, 7.92, 37.44], [-7.4, 4.1, 37.16], [-4.15, 5.47, 36.52], [-2.84, 11.07, 36.45], [-6.07, 12.18, 36.43], [-8.23, 6.41, 36.32], [-5.8, 7.19, 36.14], [-3.75, 1.18, 36.08], [-7.0, 2.38, 35.51], [-9.06, 8.72, 35.49], [-4.96, 9.51, 35.29], [-9.33, 3.71, 35.17], [-6.11, 4.83, 35.14], [-7.42, 10.43, 35.07], [-4.12, 11.82, 34.4], [-7.1, 7.98, 34.15], [-3.86, 6.81, 34.21], [-8.33, 0.63, 34.09], [-5.09, 1.85, 34.09], [-8.07, 5.64, 33.84], [-4.7, 4.32, 33.2], [-6.06, 10.99, 33.11], [-2.81, 9.91, 33.13], [-7.18, 3.35, 33.01], [-3.07, 2.57, 32.74], [-5.13, 8.56, 32.84], [-8.65, 7.43, 32.18], [-6.4, 0.98, 32.13], [-3.89, 0.24, 31.82], [-6.18, 6.13, 32.02], [-9.27, 4.92, 31.78], [-8.04, 11.61, 31.61], [-4.61, 10.2, 31.14], [-8.35, 1.94, 30.79], [-5.11, 2.88, 31.06], [-7.02, 9.08, 31.15], [-3.96, 7.72, 30.8], [-7.18, 4.22, 30.54], [-10.53, 5.46, 43.14], [-9.52, 11.11, 43.14], [-12.47, 12.3, 42.7], [-1.68, 6.45, 42.94], [-12.15, 7.11, 42.83], [-10.02, 1.2, 42.68], [-0.68, 2.38, 42.19], [-2.67, 8.71, 42.22], [-11.56, 9.58, 41.99], [-2.83, 3.78, 41.65], [-12.64, 4.74, 41.91], [-0.99, 10.5, 41.78], [-10.6, 11.8, 41.03], [-0.54, 7.99, 40.94], [-10.34, 6.83, 40.74], [-1.77, 0.63, 40.64], [-11.67, 1.82, 40.82], [-1.45, 5.64, 40.52], [-11.31, 4.28, 39.88], [-12.61, 11.0, 39.81], [-9.37, 9.88, 39.74], [-0.68, 3.33, 39.64], [-9.69, 2.55, 39.42], [-11.73, 8.57, 39.44], [-1.86, 7.36, 38.87], [-12.9, 1.03, 38.79], [-10.47, 0.24, 38.57], [-12.64, 6.01, 38.5], [-2.79, 4.93, 38.48], [-1.46, 11.63, 38.38], [-11.31, 10.27, 37.77], [-1.85, 1.76, 37.5], [-11.6, 2.93, 37.49], [-0.58, 9.1, 37.45], [-10.32, 7.92, 37.44], [-0.86, 4.1, 37.16], [-10.69, 5.47, 36.52], [-9.38, 11.07, 36.45], [-12.61, 12.18, 36.43], [-1.69, 6.41, 36.32], [-12.34, 7.19, 36.14], [-10.28, 1.18, 36.08], [-0.48, 2.38, 35.51], [-2.51, 8.72, 35.48], [-11.5, 9.5, 35.26], [-2.8, 3.71, 35.17], [-12.66, 4.83, 35.14], [-0.87, 10.44, 35.06], [-10.68, 11.8, 34.39], [-0.51, 7.98, 34.16], [-10.39, 6.8, 34.21], [-1.78, 0.64, 34.06], [-11.63, 1.83, 34.12], [-1.55, 5.62, 33.83], [-11.23, 4.26, 33.24], [-12.6, 10.94, 33.05], [-9.38, 9.91, 33.14], [-0.64, 3.34, 33.02], [-9.63, 2.53, 32.78], [-11.63, 8.5, 32.72], [-2.02, 7.38, 32.28], [-12.94, 0.99, 32.21], [-10.45, 0.2, 31.81], [-12.65, 6.06, 32.06], [-2.79, 4.97, 31.66], [-1.56, 11.63, 31.58], [-11.3, 10.21, 30.98], [-1.69, 1.92, 30.78], [-11.61, 2.83, 31.02], [-0.5, 8.97, 31.04], [-10.55, 7.82, 30.47], [-0.66, 4.19, 30.56]], "relaxed_positions_A": [[-8.73, 0.49, 8.07], [-6.54, 1.73, 7.26], [-6.54, 3.06, 9.58], [-8.72, 4.61, 9.72], [-8.72, 0.02, 11.88], [-6.54, 1.57, 11.84], [-6.54, 3.08, 14.04], [-8.72, 4.62, 14.04], [-8.72, 0.0, 16.22], [-6.54, 1.54, 16.22], [-6.54, 3.08, 18.4], [-8.72, 4.62, 18.4], [-8.72, 0.0, 20.58], [-6.54, 1.54, 20.58], [-6.54, 3.08, 22.76], [-8.72, 4.62, 22.76], [-8.8, 12.33, 24.92], [-6.58, 1.47, 24.8], [-6.64, 2.89, 27.01], [-8.67, 4.63, 27.14], [-9.09, 9.81, 29.68], [-7.07, 0.73, 28.63], [-8.73, 6.65, 8.07], [-6.54, 7.9, 7.26], [-6.54, 9.22, 9.58], [-8.72, 10.77, 9.72], [-8.72, 6.19, 11.88], [-6.54, 7.74, 11.84], [-6.54, 9.25, 14.04], [-8.72, 10.79, 14.04], [-8.72, 6.17, 16.22], [-6.54, 7.71, 16.22], [-6.54, 9.25, 18.4], [-8.72, 10.79, 18.4], [-8.72, 6.17, 20.58], [-6.54, 7.71, 20.58], [-6.54, 9.25, 22.76], [-8.72, 10.79, 22.76], [-8.85, 6.13, 24.94], [-6.62, 7.6, 24.82], [-6.47, 9.23, 26.85], [-8.53, 10.92, 27.24], [-8.33, 6.23, 29.46], [-6.13, 7.64, 29.04], [-4.37, 0.49, 8.07], [-2.18, 1.73, 7.26], [-2.18, 3.06, 9.58], [-4.36, 4.61, 9.72], [-4.36, 0.02, 11.88], [-2.18, 1.57, 11.84], [-2.18, 3.08, 14.04], [-4.36, 4.62, 14.04], [-4.36, 0.0, 16.22], [-2.18, 1.54, 16.22], [-2.18, 3.08, 18.4], [-4.36, 4.62, 18.4], [-4.36, 0.0, 20.58], [-2.18, 1.54, 20.58], [-2.18, 3.08, 22.76], [-4.36, 4.62, 22.76], [-4.35, 0.06, 24.87], [-2.11, 1.5, 24.95], [-2.29, 3.1, 27.08], [-4.52, 4.55, 27.02], [-4.84, 11.72, 29.18], [-3.63, 1.73, 29.06], [-4.37, 6.65, 8.07], [-2.18, 7.9, 7.26], [-2.18, 9.22, 9.58], [-4.36, 10.77, 9.72], [-4.36, 6.19, 11.88], [-2.18, 7.74, 11.84], [-2.18, 9.25, 14.04], [-4.36, 10.79, 14.04], [-4.36, 6.17, 16.22], [-2.18, 7.71, 16.22], [-2.18, 9.25, 18.4], [-4.36, 10.79, 18.4], [-4.36, 6.17, 20.58], [-2.18, 7.71, 20.58], [-2.18, 9.25, 22.76], [-4.36, 10.79, 22.76], [-4.38, 6.19, 24.92], [-2.14, 7.66, 24.84], [-1.96, 9.41, 26.8], [-4.26, 10.67, 26.86], [-4.74, 5.28, 29.59], [-2.25, 7.88, 28.87], [-0.01, 0.49, 8.07], [-10.9, 1.73, 7.26], [-10.9, 3.06, 9.58], [-13.08, 4.61, 9.72], [-0.0, 0.02, 11.88], [-10.9, 1.57, 11.84], [-10.9, 3.08, 14.04], [-13.08, 4.62, 14.04], [0.0, 0.0, 16.22], [-10.9, 1.54, 16.22], [-10.9, 3.08, 18.4], [0.0, 4.62, 18.4], [-13.08, 0.0, 20.58], [-10.9, 1.54, 20.58], [-10.9, 3.08, 22.76], [-13.08, 4.62, 22.76], [-12.98, 12.27, 25.04], [-10.91, 1.62, 25.0], [-10.97, 3.19, 27.23], [-0.15, 4.71, 27.16], [-12.73, 12.02, 30.0], [-10.57, 1.16, 29.09], [-0.01, 6.65, 8.07], [-10.9, 7.9, 7.26], [-10.9, 9.22, 9.58], [-13.08, 10.77, 9.72], [-0.0, 6.19, 11.88], [-10.9, 7.74, 11.84], [-10.9, 9.25, 14.04], [-13.08, 10.79, 14.04], [0.0, 6.17, 16.22], [-10.9, 7.71, 16.22], [-10.9, 9.25, 18.4], [0.0, 10.79, 18.4], [-13.08, 6.17, 20.58], [-10.9, 7.71, 20.58], [-10.9, 9.25, 22.76], [-13.08, 10.79, 22.76], [-13.01, 6.17, 24.92], [-10.91, 7.83, 25.14], [-11.12, 8.7, 27.87], [-12.86, 10.82, 27.4], [0.04, 6.66, 29.26], [-10.93, 5.06, 29.74], [-3.98, 5.5, 43.18], [-2.98, 11.16, 43.18], [-5.93, 12.35, 42.74], [-8.21, 6.49, 42.98], [-5.61, 7.16, 42.87], [-3.47, 1.25, 42.72], [-7.21, 2.43, 42.23], [-9.21, 8.76, 42.26], [-5.02, 9.63, 42.03], [-9.37, 3.83, 41.69], [-6.1, 4.78, 41.95], [-7.52, 10.55, 41.82], [-4.06, 11.85, 41.07], [-7.07, 8.04, 40.98], [-3.8, 6.88, 40.78], [-8.3, 0.68, 40.68], [-5.12, 1.87, 40.85], [-7.99, 5.68, 40.56], [-4.77, 4.33, 39.92], [-6.07, 11.05, 39.85], [-2.83, 9.93, 39.78], [-7.22, 3.37, 39.68], [-3.15, 2.6, 39.46], [-5.19, 8.62, 39.48], [-8.4, 7.41, 38.91], [-6.36, 1.08, 38.83], [-3.93, 0.29, 38.61], [-6.09, 6.06, 38.54], [-9.33, 4.97, 38.52], [-8.0, 11.68, 38.42], [-4.77, 10.31, 37.81], [-8.39, 1.81, 37.54], [-5.05, 2.98, 37.53], [-7.11, 9.15, 37.49], [-3.78, 7.97, 37.48], [-7.4, 4.15, 37.2], [-4.15, 5.52, 36.56], [-2.84, 11.12, 36.49], [-6.06, 12.23, 36.47], [-8.23, 6.46, 36.36], [-5.8, 7.24, 36.18], [-3.74, 1.23, 36.12], [-7.01, 2.43, 35.53], [-9.05, 8.77, 35.52], [-4.96, 9.55, 35.33], [-9.32, 3.75, 35.18], [-6.1, 4.88, 35.16], [-7.42, 10.49, 35.08], [-4.12, 11.86, 34.43], [-7.09, 8.02, 34.17], [-3.85, 6.86, 34.23], [-8.34, 0.66, 34.12], [-5.1, 1.89, 34.1], [-8.06, 5.68, 33.87], [-4.69, 4.38, 33.22], [-6.07, 11.04, 33.1], [-2.79, 9.94, 33.18], [-7.18, 3.39, 33.03], [-3.06, 2.63, 32.79], [-5.09, 8.63, 32.89], [-8.64, 7.43, 32.2], [-6.43, 1.03, 32.1], [-3.9, 0.34, 31.85], [-6.18, 6.17, 32.02], [-9.24, 4.93, 31.8], [-8.07, 11.62, 31.55], [-4.55, 10.25, 31.18], [-8.41, 1.93, 30.74], [-5.05, 2.92, 31.09], [-6.97, 9.1, 31.23], [-3.96, 7.81, 30.82], [-7.14, 4.22, 30.5], [-10.52, 5.5, 43.18], [-9.52, 11.16, 43.18], [-12.46, 12.35, 42.74], [-1.67, 6.49, 42.98], [-12.15, 7.16, 42.87], [-10.01, 1.25, 42.72], [-0.67, 2.43, 42.23], [-2.67, 8.76, 42.26], [-11.56, 9.63, 42.03], [-2.83, 3.83, 41.69], [-12.64, 4.78, 41.95], [-0.98, 10.55, 41.82], [-10.6, 11.85, 41.07], [-0.53, 8.04, 40.98], [-10.34, 6.88, 40.78], [-1.76, 0.68, 40.68], [-11.66, 1.87, 40.85], [-1.45, 5.68, 40.56], [-11.31, 4.33, 39.92], [-12.61, 11.05, 39.85], [-9.37, 9.93, 39.78], [-0.68, 3.37, 39.68], [-9.68, 2.6, 39.46], [-11.73, 8.62, 39.48], [-1.86, 7.41, 38.91], [-12.9, 1.08, 38.83], [-10.47, 0.29, 38.61], [-12.63, 6.06, 38.54], [-2.79, 4.97, 38.52], [-1.46, 11.68, 38.42], [-11.31, 10.31, 37.81], [-1.85, 1.81, 37.54], [-11.59, 2.98, 37.53], [-0.57, 9.15, 37.49], [-10.32, 7.97, 37.48], [-0.86, 4.15, 37.2], [-10.68, 5.52, 36.56], [-9.38, 11.12, 36.49], [-12.6, 12.23, 36.47], [-1.69, 6.46, 36.36], [-12.33, 7.24, 36.18], [-10.28, 1.23, 36.12], [-0.48, 2.43, 35.54], [-2.5, 8.77, 35.52], [-11.49, 9.53, 35.28], [-2.8, 3.76, 35.19], [-12.66, 4.88, 35.17], [-0.86, 10.49, 35.07], [-10.68, 11.84, 34.43], [-0.51, 8.01, 34.19], [-10.37, 6.84, 34.22], [-1.79, 0.68, 34.1], [-11.62, 1.88, 34.15], [-1.54, 5.66, 33.85], [-11.21, 4.32, 33.28], [-12.6, 10.95, 33.02], [-9.36, 9.93, 33.16], [-0.63, 3.39, 33.04], [-9.6, 2.55, 32.81], [-11.63, 8.52, 32.75], [-2.02, 7.44, 32.31], [-12.95, 1.0, 32.26], [-10.45, 0.23, 31.88], [-12.65, 6.1, 32.05], [-2.77, 5.04, 31.63], [-1.6, 11.68, 31.6], [-11.22, 10.14, 31.02], [-1.67, 2.01, 30.83], [-11.6, 2.85, 31.13], [-0.52, 8.95, 31.0], [-10.64, 7.71, 30.47], [-0.58, 4.27, 30.5]], "largest_force_eV_per_A": 0.066}, "notes_on_the_results": {"warnings": ["The joined cell has rearranged, moving an atom of Sb in AlSb by 2.7 Å, and another search could end elsewhere.", "The crystals have begun to react or mix, and the values include that. These atoms have lost at least half of their shortest bonds to their own crystal, and are bonded to the other: 1 Al of AlSb (from Sb to Si) and 1 Al of AlSb (from Sb to Ti)."]}, "run_times": ["structure search with the learned potential PET-MAD and D3 (276 atoms): 1,239 s on 16 vCPUs (AMD EPYC).", "r²SCAN+rVV10 potentials and edges of a bulk crystal in our DFT code (2 atoms): 8 s on 16 vCPUs (AMD EPYC).", "HSE06 band edges of a bulk crystal in our DFT code (2 atoms): 15 s on 16 vCPUs (AMD EPYC).", "r²SCAN+rVV10 relaxation of a slab in our DFT code, 7 runs (132 to 276 atoms): 235 to 1,310 s each on 16 vCPUs (AMD EPYC, Intel Xeon).", "r²SCAN+rVV10 single point of a slab in our DFT code, 3 runs (276 atoms): 355 to 590 s each on 60 vCPUs (Intel Xeon).", "r²SCAN+rVV10 single point of a slab in our DFT code, 4 runs (132 to 144 atoms): 152 to 207 s each on 16 vCPUs (AMD EPYC, Intel Xeon)."]}